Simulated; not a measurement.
{"subject": "Diffusion of P along the coincidence interface of Cu(111) with N-terminated WC-type TaN(0001)", "series": ["Solutes and the host's own atoms diffusing along the coincidence interface of Cu(111) with N-terminated WC-type TaN(0001), in which the moving element changes", "Diffusion of P along interfaces of Cu (fcc), in which the liner or cap changes"], "method": "Plane-wave PAW r²SCAN, at a cutoff of 510 eV, with no spin–orbit coupling, zero-point energy, tunnelling or entropy. The periodic cell has 147 sites and one defect, 8.8 Å from its images. Its size is fixed, as are the atoms at its second interface, 14.0 Å away through the Cu and 9.9 Å on the other side. The perfect crystal's cell has 108 sites, and meshes that are about as dense. A learned potential proposed the defect's forms and the hops between them, some of several atoms at once, from 4.5 Å into the Cu, where heights are negative, to 1.0 Å beyond the interface. The guest wasn't tried on the sites of the TaN or inside that, where it may lie lower. An optimiser of ours then relaxed on r²SCAN's forces the forms that might be lowest, and the forms and saddles of the lowest routes, aiming at 0.03 eV/Å, on 6 k-points and with a Gaussian smearing of 0.25 eV. Those runs had no spin. Hops in which atoms pass from site to site in a ring round the cell were left out. Each relaxed hop was traced from end to end, in steps that move no atom by more than about 1 Å, so a short one may have no points but its ends and its top. No frequencies were calculated. Each energy is a single point on 35 k-points, with a search for lower electronic states, extrapolated from a smearing of 0.15 eV. There the program solves a few k-points and interpolates to the rest, and the search's trials take a coarser mesh. The other methods are such single points on r²SCAN's deciding structures, on 35 k-points, scaled to their own volume of Cu: PBEsol (480 eV, lengths × 0.9964) and RPBE (480 eV, lengths × 1.0269). Lengths, charges and moments are r²SCAN's. A route is a chain of hops that carries P on without end, at least partly along the named direction, and its migration barrier is its highest point over that defect's lowest form. A guest and its vacancy or extra atom travel together, within about half the cell's width, so routes on which they part are left out. Each activation energy counts from the lowest state in its own cell, so where the interface binds the mover it can have a higher one than the crystal and still carry more. An activation energy adds the cost of forming that defect from the lowest state of P in the same cell, with the host's atoms taken from or given to the perfect crystal.", "known_errors": "In random cases without a gap, a second search, twice as hard and on another potential, changed the easiest direction's value by 0.03 eV on average (2% of the mean value), and by over 0.1 eV in 4 of 32, and the other direction's by 0.02 eV on average (1% of the mean value), and by over 0.1 eV in 3 of 32. In tests, mostly of metals' grain boundaries, a new search in a cell of about twice the area changed the easiest direction's value by 0.15 eV on average (8% of the mean value), and by over 0.1 eV in 7 of 12, and the other direction's by 0.13 eV on average (6% of the mean value), and by over 0.1 eV in 3 of 11. One ordered boundary or interface at 0 K isn't a real one, which is more disordered and has many routes.", "lab_check": "This sort missed its lab check, of activation energies along wires' interfaces. Differences between liners or caps were off by 0.39 eV, or 128% of their measured size. Real liners and caps are often amorphous, and ours are crystals.", "clean_interface": {"method": "r²SCAN", "surface_cells_of_wire_and_partner": [4, 3], "angle_between_their_shortest_lattice_vectors_deg": 30.0, "wire_strain_percent": 0, "partner_principal_strains_percent": [-0.6, -0.6], "wire_thickness_A": 14.0, "partner_thickness_A": 9.9, "wire_atoms_in_a_full_layer": 12, "wire_atoms_added_at_the_interface": 0, "wires_outer_layers": [{"atoms": 12, "spacing_from_the_partners_first_layer_A": 1.65}], "pairs_across_the_interface": {"Cu-N": {"shortest_A": 1.88, "within_2.44_A": {"pairs_per_nm2": 31.6, "mean_A": 2.1}}, "Cu-Ta": {"shortest_A": 2.92, "within_3.62_A": {"pairs_per_nm2": 40.6, "mean_A": 3.34}}}, "work_of_parting_one_layer_within_the_wire_J_m2": 3.32, "found_by": "learned potentials' searches over translations and the number of the wire's atoms, with the lowest forms relaxed in r²SCAN. The orientation and termination were chosen, and the interface was kept sharp."}, "in_the_perfect_crystal": [{"defect": "P on a site", "searched": {"PET-MAD": {"starts": 5, "forms": 1}, "r²SCAN": {"forms": 1}}, "forms": [{"form": "A", "P": {"neighbours_A": {"Cu": [2.53, 2.53, 2.53, 2.53, 2.53, 2.53, 2.53, 2.53, 2.53, 2.53, 2.53, 2.53]}, "next_atom_beyond_those_A": 3.6, "Voronoi_volume_A3": 11.4, "from_the_nearest_Cu_site_A": 0.0, "Bader_charge_e": -0.57}, "over_the_lowest_form_eV": {"r²SCAN": 0.0}}], "lowest_form_over_the_lowest_state_of_P_here_eV": {"r²SCAN": 0.0, "PBEsol": 0.0, "RPBE": 0.0}}, {"defect": "P in place of Cu, with one Cu vacancy", "searched": {"PET-MAD": {"starts": 20, "forms": 5, "paths": 9}, "r²SCAN": {"forms": 1, "paths": 2}}, "forms": [{"form": "A", "P": {"neighbours_A": {"Cu": [2.48, 2.48, 2.48, 2.48, 2.5, 2.53, 2.53, 2.53, 2.53, 2.53, 2.54]}, "next_atom_beyond_those_A": 3.59, "Voronoi_volume_A3": 12.0, "from_the_nearest_Cu_site_A": 0.01, "Bader_charge_e": -0.57}, "emptiest_Cu_site_before_it_was_emptied": {"neighbours_A": {"Cu": [2.53, 2.53, 2.53, 2.53, 2.53, 2.53, 2.53, 2.53, 2.53, 2.53, 2.53, 2.53]}, "next_atom_beyond_those_A": 3.58, "Voronoi_volume_A3": 11.4}, "nearest_atom_to_that_site_now_A": 2.47, "P_to_that_A": 2.52, "over_the_lowest_form_eV": {"r²SCAN": 0.0}}], "lowest_form_over_the_lowest_state_of_P_here_eV": {"r²SCAN": 0.88, "PBEsol": 1.01, "RPBE": 0.78}, "main_hops": [{"hop": 1, "between_forms": ["A", "A"], "atoms_that_move_A": [["P", 2.52]], "P_at_the_top": {"neighbours_A": {"Cu": [2.25, 2.25, 2.26, 2.26]}, "next_atom_beyond_those_A": 2.73, "Voronoi_volume_A3": 14.1, "Bader_charge_e": -0.41}, "top_over_its_two_ends_eV": {"r²SCAN": [0.6, 0.6]}, "top_over_the_lowest_form_eV": {"r²SCAN": 0.6}}, {"hop": 2, "between_forms": ["A", "A"], "atoms_that_move_A": [["Cu", 2.42]], "Cu_at_the_top": {"neighbours_A": {"P": [2.25], "Cu": [2.34, 2.36, 2.37, 2.68, 2.68, 2.79, 2.79]}, "next_atom_beyond_those_A": 3.22, "Voronoi_volume_A3": 14.4, "Bader_charge_e": 0.15}, "top_over_its_two_ends_eV": {"r²SCAN": [0.62, 0.62]}, "top_over_the_lowest_form_eV": {"r²SCAN": 0.62}}], "lowest_route_in_any_direction": {"hops_in_a_repeat": 4, "repeat_A": 2.53, "highest_hop": 2, "migration_barrier_eV": {"r²SCAN": 0.62, "PBEsol": 0.63, "RPBE": 0.51}}}, {"defect": "P as an interstitial, or on a site beside an interstitial Cu atom", "searched": {"PET-MAD": {"starts": 59, "forms": 5, "paths": 168}, "r²SCAN": {"forms": 1, "paths": 2, "further_tops_looked_at": 1}}, "forms": [{"form": "A", "P": {"neighbours_A": {"Cu": [2.06, 2.15, 2.15, 2.15, 2.16, 2.39]}, "next_atom_beyond_those_A": 2.72, "Voronoi_volume_A3": 9.7, "from_the_nearest_Cu_site_A": 1.21, "Bader_charge_e": -0.43}, "host_atoms_well_off_their_sites": 1, "over_the_lowest_form_eV": {"r²SCAN": 0.0}}], "lowest_form_over_the_lowest_state_of_P_here_eV": {"r²SCAN": 2.29, "PBEsol": 2.42, "RPBE": 1.87}, "main_hops": [{"hop": 1, "between_forms": ["A", "A"], "atoms_that_move_A": [["P", 1.71], ["Cu", 1.21]], "P_at_the_top": {"neighbours_A": {"Cu": [2.02, 2.02, 2.27, 2.28, 2.28, 2.28]}, "next_atom_beyond_those_A": 2.79, "Voronoi_volume_A3": 9.8, "Bader_charge_e": -0.4}, "top_over_its_two_ends_eV": {"r²SCAN": [0.63, 0.63]}, "top_over_the_lowest_form_eV": {"r²SCAN": 0.63}}], "lowest_route_in_any_direction": {"hops_in_a_repeat": 2, "repeat_A": 2.53, "highest_hop": 1, "migration_barrier_eV": {"r²SCAN": 0.63, "PBEsol": 0.64, "RPBE": 0.55}}}], "at_the_interface": [{"defect": "P on a site", "searched": {"PET-MAD": {"starts": 20, "forms": 4}, "r²SCAN": {"forms": 1}}, "forms": [{"form": "A", "P": {"height_A": -0.9, "neighbours_A": {"N": [1.72]}, "next_atom_beyond_those_A": 2.44, "Voronoi_volume_A3": 10.1, "from_the_nearest_Cu_site_A": 0.08, "Bader_charge_e": 0.32}, "over_the_lowest_form_eV": {"r²SCAN": 0.0}}], "lowest_form_over_the_lowest_state_of_P_here_eV": {"r²SCAN": 0.0, "PBEsol": 0.0, "RPBE": 0.0}}, {"defect": "P in place of Cu, with one Cu vacancy", "searched": {"PET-MAD": {"starts": 96, "forms": 64, "paths": 152}, "r²SCAN": {"forms": 9, "paths": 7, "further_tops_looked_at": 8}}, "forms": [{"form": "A", "P": {"height_A": -0.91, "neighbours_A": {"N": [1.72]}, "next_atom_beyond_those_A": 2.39, "Voronoi_volume_A3": 10.5, "from_the_nearest_Cu_site_A": 0.07, "Bader_charge_e": 0.35}, "emptiest_Cu_site_before_it_was_emptied": {"height_A": -0.77, "neighbours_A": {"N": [2.13, 2.14]}, "next_atom_beyond_those_A": 2.48, "Voronoi_volume_A3": 10.9}, "nearest_atom_to_that_site_now_A": 2.15, "P_to_that_A": 2.62, "over_the_lowest_form_eV": {"r²SCAN": 0.0}}, {"form": "B", "P": {"height_A": -0.91, "neighbours_A": {"N": [1.71]}, "next_atom_beyond_those_A": 2.38, "Voronoi_volume_A3": 10.7, "from_the_nearest_Cu_site_A": 0.07, "Bader_charge_e": 0.35}, "emptiest_Cu_site_before_it_was_emptied": {"height_A": -0.77, "neighbours_A": {"N": [2.13, 2.14]}, "next_atom_beyond_those_A": 2.48, "Voronoi_volume_A3": 10.9}, "nearest_atom_to_that_site_now_A": 2.16, "P_to_that_A": 2.48, "over_the_lowest_form_eV": {"r²SCAN": 0.03}}, {"form": "C", "P": {"height_A": -0.82, "neighbours_A": {"N": [1.69]}, "next_atom_beyond_those_A": 2.27, "Voronoi_volume_A3": 11.8, "from_the_nearest_Cu_site_A": 0.8, "Bader_charge_e": 0.56}, "emptiest_Cu_site_before_it_was_emptied": {"height_A": -0.77, "neighbours_A": {"N": [2.13, 2.14]}, "next_atom_beyond_those_A": 2.48, "Voronoi_volume_A3": 10.9}, "nearest_atom_to_that_site_now_A": 1.9, "P_to_that_A": 1.9, "over_the_lowest_form_eV": {"r²SCAN": 0.65}}, {"form": "D", "P": {"height_A": -1.38, "neighbours_A": {"Cu": [2.24, 2.25, 2.26, 2.36, 2.4, 2.47, 2.49, 2.63], "N": [2.65, 2.78]}, "next_atom_beyond_those_A": 3.25, "Voronoi_volume_A3": 11.4, "from_the_nearest_Cu_site_A": 0.62, "Bader_charge_e": -0.31}, "emptiest_Cu_site_before_it_was_emptied": {"height_A": -0.77, "neighbours_A": {"N": [2.13, 2.14]}, "next_atom_beyond_those_A": 2.48, "Voronoi_volume_A3": 10.9}, "nearest_atom_to_that_site_now_A": 2.18, "P_to_that_A": 2.71, "over_the_lowest_form_eV": {"r²SCAN": 1.19}}, {"form": "E", "P": {"height_A": -1.36, "neighbours_A": {"Cu": [2.24, 2.26, 2.27, 2.38, 2.42, 2.44, 2.58, 2.59], "N": [2.67, 2.72]}, "next_atom_beyond_those_A": 3.27, "Voronoi_volume_A3": 11.4, "from_the_nearest_Cu_site_A": 0.59, "Bader_charge_e": -0.3}, "emptiest_Cu_site_before_it_was_emptied": {"height_A": -0.77, "neighbours_A": {"N": [2.13, 2.14]}, "next_atom_beyond_those_A": 2.48, "Voronoi_volume_A3": 10.9}, "nearest_atom_to_that_site_now_A": 2.18, "P_to_that_A": 2.56, "over_the_lowest_form_eV": {"r²SCAN": 1.19}}], "lowest_form_over_the_lowest_state_of_P_here_eV": {"r²SCAN": 0.23, "PBEsol": 0.33, "RPBE": 0.09}, "main_hops": [{"hop": 1, "between_forms": ["one that isn't listed", "one that isn't listed"], "atoms_that_move_A": [["Cu", 2.65], ["P", 1.06]], "P_at_the_top": {"height_A": -1.41, "neighbours_A": {"Cu": [2.16, 2.19, 2.32, 2.32, 2.34, 2.38, 2.39, 2.44], "N": [2.54]}, "next_atom_beyond_those_A": 2.99, "Voronoi_volume_A3": 10.3, "Bader_charge_e": -0.36}, "top_over_the_lowest_form_eV": {"r²SCAN": 1.29}}, {"hop": 2, "between_forms": ["C", "D"], "atoms_that_move_A": [["P", 2.08]], "P_at_the_top": {"height_A": -1.16, "neighbours_A": {"Cu": [2.22, 2.3, 2.38, 2.4, 2.42, 2.5, 2.69], "N": [2.24, 2.76]}, "next_atom_beyond_those_A": 2.9, "Voronoi_volume_A3": 11.8, "Bader_charge_e": -0.13}, "top_over_its_two_ends_eV": {"r²SCAN": [0.66, 0.12]}, "top_over_the_lowest_form_eV": {"r²SCAN": 1.31}}, {"hop": 3, "between_forms": ["E", "D"], "atoms_that_move_A": [["Cu", 1.97]], "Cu_at_the_top": {"height_A": -0.89, "neighbours_A": {"N": [1.88]}, "next_atom_beyond_those_A": 2.26, "Voronoi_volume_A3": 13.8, "Bader_charge_e": 0.42}, "top_over_its_two_ends_eV": {"r²SCAN": [0.12, 0.13]}, "top_over_the_lowest_form_eV": {"r²SCAN": 1.32}}], "lowest_route_along_[-101]": {"highest_hop": 3, "migration_barrier_eV": {"r²SCAN": 1.32, "PBEsol": 1.41, "RPBE": 0.95}}, "lowest_route_along_[1-21]": {"highest_hop": 3, "migration_barrier_eV": {"r²SCAN": 1.32, "PBEsol": 1.41, "RPBE": 0.95}}}, {"defect": "P as an interstitial, or on a site beside an interstitial Cu atom", "not_calculated": "The learned potential put this defect's forms, and any routes that it found, over 1 eV above another's."}], "result": {"in the perfect crystal": {"carried_in_r²SCAN_by": "P in place of Cu, with one Cu vacancy", "activation_energy_eV": {"r²SCAN": 1.5, "PBEsol": 1.64, "RPBE": 1.29}}, "along [-101]": {"carried_in_r²SCAN_by": "P in place of Cu, with one Cu vacancy", "activation_energy_eV": {"r²SCAN": 1.54, "PBEsol": 1.74, "RPBE": 1.05}}, "along [1-21]": {"carried_in_r²SCAN_by": "P in place of Cu, with one Cu vacancy", "activation_energy_eV": {"r²SCAN": 1.54, "PBEsol": 1.74, "RPBE": 1.05}}, "segregation_energy_eV_negative_if_bound": {"r²SCAN": -0.45, "PBEsol": -0.49, "RPBE": -0.38}, "easiest_top_over_the_lowest_state_in_the_perfect_crystal_eV": {"r²SCAN": 1.1, "PBEsol": 1.25, "RPBE": 0.67}, "easiest_direction_less_the_perfect_crystal_eV": {"r²SCAN": 0.04, "PBEsol": 0.1, "RPBE": -0.25}, "agreement": "The methods disagree on the sign. In RPBE the activation energy is lower along the interface. In PBEsol the activation energy is higher along the interface. In r²SCAN the difference is within 0.05 eV of zero. They span 0.35 eV, or 140% of the largest.", "with_the_segregation_energy_counted": {"about": "That difference plus the segregation energy is the change in the activation energy of the flux of P, while it's dilute and in equilibrium with the perfect crystal. A strongly bound one soon fills its sites, and then gains less.", "easiest_direction_less_the_perfect_crystal_eV": {"r²SCAN": -0.41, "PBEsol": -0.39, "RPBE": -0.62}, "agreement": "The methods agree on the sign. In r²SCAN, PBEsol and RPBE that flux has a lower activation energy along the interface. They span 0.23 eV, or 37% of the largest."}, "log10_rates": {"about": "The common logarithm of (kT/h) exp(−E/kT), per second, with that activation energy as E. The prefactor is assumed, and entropies and correlation are left out, so it may be off by a few powers of ten.", "at_100_C": {"easiest direction": {"r²SCAN": -7.9, "PBEsol": -10.6, "RPBE": -1.3, "spread": 9.3}, "perfect crystal": {"r²SCAN": -7.4, "PBEsol": -9.3, "RPBE": -4.5, "spread": 4.8}}, "at_400_C": {"easiest direction": {"r²SCAN": 1.6, "PBEsol": 0.1, "RPBE": 5.3, "spread": 5.2}, "perfect crystal": {"r²SCAN": 1.9, "PBEsol": 0.9, "RPBE": 3.5, "spread": 2.6}}}}, "structures": {"of": "P in place of Cu, with one Cu vacancy, at the interface, relaxed in r²SCAN", "cell_A": [[7.5849, 4.3791, 0.0], [-7.5849, 4.3791, 0.0], [0.0, 0.0, 23.9352]], "interface_at_z_A": 11.97, "symbols": "Ta Ta Ta N N N Ta Ta Ta N N N Ta Ta Ta N N N Cu Cu Cu Cu Cu Cu Cu Cu Cu Cu Cu Cu N N N Ta Ta Ta N N N Ta Ta Ta N N N N N N Ta Ta Ta N N N Ta Ta Ta N N N N N N Ta Ta Ta N N N Ta Ta Ta N N N Cu Cu Cu Cu Cu Cu Cu Cu Cu Cu Cu Cu Cu Cu Cu Cu Cu Cu Cu Cu Cu Cu Cu Cu Cu Cu Cu Cu Cu Cu Cu Cu Cu Cu Cu Cu Cu Cu Cu Cu Cu Cu Cu Cu Cu Cu Cu Cu Cu Cu Cu Cu Cu Cu Cu Cu Cu Cu Cu Cu Cu Cu Cu Cu Cu Cu Cu Cu Cu Cu P", "lowest_form_A": [[-1.68, 2.92, 19.83], [3.37, 0.01, 19.83], [0.84, 1.46, 19.83], [1.68, 2.92, 20.98], [1.68, 0.0, 21.09], [-0.84, 1.46, 21.1], [-4.21, 7.3, 19.83], [0.84, 4.39, 19.83], [-1.69, 5.84, 19.83], [-0.84, 7.3, 20.98], [-0.84, 4.38, 21.09], [-3.37, 5.84, 21.1], [0.85, 7.3, 19.83], [5.9, 4.39, 19.83], [3.37, 5.84, 19.83], [4.21, 7.3, 20.98], [4.21, 4.38, 21.09], [1.68, 5.84, 21.1], [1.68, 2.92, 22.86], [2.97, 0.68, 22.65], [0.45, 0.78, 22.65], [-0.9, 2.92, 22.65], [-0.84, 7.3, 22.86], [0.45, 5.06, 22.65], [-2.08, 5.16, 22.65], [-3.43, 7.3, 22.65], [4.21, 7.3, 22.86], [5.5, 5.06, 22.65], [2.98, 5.16, 22.65], [1.63, 7.3, 22.65], [1.68, 2.92, 12.77], [1.67, -0.02, 12.76], [-0.85, 1.47, 12.75], [-1.68, 2.92, 14.01], [3.36, 0.02, 13.96], [0.84, 1.44, 14.01], [1.69, 2.92, 15.48], [1.68, 0.0, 15.5], [-0.84, 1.46, 15.5], [3.37, 2.92, 16.92], [3.37, 0.0, 16.91], [0.84, 1.46, 16.92], [1.68, 2.92, 18.34], [1.69, 0.0, 18.34], [-0.84, 1.46, 18.34], [-0.84, 7.3, 12.88], [-0.85, 4.38, 12.76], [-3.35, 5.84, 12.76], [-4.2, 7.3, 14.01], [0.83, 4.39, 14.02], [-1.68, 5.84, 14.02], [-0.84, 7.3, 15.52], [-0.84, 4.38, 15.5], [-3.37, 5.84, 15.5], [0.84, 7.3, 16.92], [0.84, 4.38, 16.92], [-1.69, 5.84, 16.92], [-0.84, 7.3, 18.34], [-0.84, 4.38, 18.34], [-3.38, 5.84, 18.34], [4.21, 7.3, 12.86], [4.21, 4.39, 12.75], [1.69, 5.84, 12.77], [0.84, 7.3, 14.02], [5.9, 4.38, 14.02], [3.37, 5.83, 14.01], [4.22, 7.3, 15.5], [4.21, 4.38, 15.5], [1.68, 5.84, 15.5], [5.9, 7.3, 16.92], [5.9, 4.38, 16.92], [3.37, 5.84, 16.92], [4.21, 7.3, 18.33], [4.21, 4.38, 18.34], [1.68, 5.84, 18.34], [2.95, 2.17, 0.85], [4.23, 0.02, 0.85], [1.68, 0.01, 0.78], [0.4, 2.2, 0.85], [-0.85, 1.47, 2.92], [-2.1, 3.66, 2.89], [0.42, 3.66, 2.9], [1.68, 1.46, 2.9], [0.42, 0.75, 4.98], [-0.84, 2.93, 4.97], [1.68, 2.94, 4.98], [2.95, 0.75, 4.97], [1.68, 0.04, 7.04], [0.42, 2.21, 7.08], [2.95, 2.21, 7.08], [4.21, 0.02, 7.02], [0.39, 3.67, 9.12], [1.73, 1.47, 9.16], [-0.86, 1.45, 9.14], [-2.11, 3.69, 9.07], [0.52, 0.84, 11.21], [-0.94, 2.93, 11.19], [0.42, 6.56, 0.85], [1.7, 4.4, 0.85], [-0.84, 4.38, 0.78], [-2.13, 6.58, 0.85], [-3.37, 5.85, 2.92], [-4.63, 8.04, 2.9], [-2.12, 8.04, 2.9], [-0.85, 5.84, 2.9], [-2.1, 5.12, 4.97], [-3.38, 7.31, 4.98], [-0.84, 7.31, 4.96], [0.43, 5.12, 4.97], [-0.84, 4.39, 7.02], [-2.1, 6.58, 7.02], [0.43, 6.6, 7.03], [1.68, 4.4, 7.08], [-2.14, 8.02, 9.1], [-0.83, 5.85, 9.08], [-3.34, 5.83, 9.12], [-4.63, 8.08, 9.14], [-0.84, 7.3, 11.0], [0.49, 5.06, 11.19], [-2.12, 5.18, 11.22], [-3.55, 7.18, 11.19], [5.48, 6.55, 0.85], [6.75, 4.4, 0.85], [4.21, 4.38, 0.78], [2.93, 6.58, 0.85], [1.68, 5.85, 2.92], [0.43, 8.04, 2.9], [2.94, 8.05, 2.9], [4.21, 5.84, 2.9], [2.94, 5.12, 4.97], [1.69, 7.32, 4.97], [4.22, 7.31, 4.96], [5.47, 5.12, 4.97], [4.21, 4.4, 7.04], [2.95, 6.58, 7.02], [5.49, 6.59, 7.03], [6.73, 4.4, 7.04], [2.93, 8.06, 9.06], [4.23, 5.86, 9.09], [1.69, 5.91, 9.14], [0.43, 8.08, 9.1], [4.17, 7.39, 10.99], [5.5, 5.04, 11.21], [2.99, 5.21, 11.21], [1.66, 7.4, 11.22], [1.66, 2.94, 11.06]], "top_of_the_easiest_route_A": [[-1.68, 2.92, 19.83], [3.37, 0.01, 19.83], [0.84, 1.46, 19.83], [1.68, 2.92, 20.98], [1.68, 0.0, 21.09], [-0.84, 1.46, 21.1], [-4.21, 7.3, 19.83], [0.84, 4.39, 19.83], [-1.69, 5.84, 19.83], [-0.84, 7.3, 20.98], [-0.84, 4.38, 21.09], [-3.37, 5.84, 21.1], [0.85, 7.3, 19.83], [5.9, 4.39, 19.83], [3.37, 5.84, 19.83], [4.21, 7.3, 20.98], [4.21, 4.38, 21.09], [1.68, 5.84, 21.1], [1.68, 2.92, 22.86], [2.97, 0.68, 22.65], [0.45, 0.78, 22.65], [-0.9, 2.92, 22.65], [-0.84, 7.3, 22.86], [0.45, 5.06, 22.65], [-2.08, 5.16, 22.65], [-3.43, 7.3, 22.65], [4.21, 7.3, 22.86], [5.5, 5.06, 22.65], [2.98, 5.16, 22.65], [1.63, 7.3, 22.65], [1.71, 2.93, 12.86], [1.67, -0.01, 12.85], [-0.83, 1.48, 12.75], [-1.68, 2.93, 14.0], [3.37, 0.02, 14.04], [0.85, 1.47, 14.02], [1.69, 2.92, 15.52], [1.69, 0.01, 15.53], [-0.84, 1.47, 15.5], [3.38, 2.92, 16.93], [3.37, 0.01, 16.93], [0.84, 1.47, 16.93], [1.69, 2.92, 18.34], [1.69, 0.0, 18.35], [-0.84, 1.46, 18.34], [-0.84, 7.32, 12.88], [-0.79, 4.38, 12.78], [-3.34, 5.88, 12.89], [-4.2, 7.32, 14.01], [0.86, 4.39, 14.02], [-1.66, 5.82, 14.0], [-0.84, 7.31, 15.52], [-0.84, 4.38, 15.51], [-3.37, 5.84, 15.52], [0.84, 7.3, 16.93], [0.85, 4.38, 16.93], [-1.68, 5.85, 16.93], [-0.84, 7.3, 18.34], [-0.84, 4.38, 18.34], [-3.37, 5.84, 18.35], [4.22, 7.34, 12.86], [4.22, 4.44, 12.78], [1.69, 5.85, 12.78], [0.85, 7.3, 14.04], [5.9, 4.39, 14.01], [3.38, 5.86, 14.02], [4.22, 7.31, 15.51], [4.22, 4.39, 15.51], [1.69, 5.85, 15.52], [5.9, 7.3, 16.92], [5.9, 4.39, 16.92], [3.38, 5.85, 16.93], [4.22, 7.3, 18.34], [4.22, 4.38, 18.34], [1.69, 5.84, 18.35], [2.94, 2.15, 0.82], [4.21, 0.01, 0.82], [1.67, -0.01, 0.76], [0.38, 2.18, 0.83], [-0.87, 1.44, 2.89], [-2.13, 3.63, 2.86], [0.38, 3.64, 2.86], [1.65, 1.43, 2.85], [0.38, 0.7, 4.92], [-0.91, 2.9, 4.93], [1.63, 2.89, 4.89], [2.91, 0.69, 4.88], [1.63, -0.05, 6.93], [0.31, 2.17, 6.96], [2.88, 2.16, 6.88], [4.17, -0.08, 6.88], [0.33, 3.61, 9.11], [1.56, 1.48, 8.88], [-0.92, 1.41, 9.16], [-2.14, 3.6, 9.02], [1.8, 2.82, 10.98], [0.47, 0.78, 11.23], [-0.98, 2.94, 11.21], [0.41, 6.54, 0.83], [1.68, 4.38, 0.84], [-0.86, 4.37, 0.76], [-2.14, 6.56, 0.83], [-3.4, 5.82, 2.87], [-4.66, 8.0, 2.86], [-2.13, 8.01, 2.87], [-0.87, 5.82, 2.87], [-2.14, 5.08, 4.91], [-3.39, 7.27, 4.91], [-0.85, 7.28, 4.94], [0.38, 5.08, 4.96], [-0.9, 4.36, 7.0], [-2.12, 6.54, 6.95], [0.4, 6.52, 7.04], [1.62, 4.32, 7.01], [-2.18, 7.92, 9.12], [-0.93, 5.77, 9.14], [-3.44, 5.77, 8.81], [-4.66, 8.01, 9.02], [-0.78, 7.28, 11.02], [0.42, 4.99, 11.24], [-2.92, 6.14, 11.07], [5.47, 6.53, 0.83], [6.74, 4.38, 0.84], [4.2, 4.36, 0.76], [2.91, 6.56, 0.83], [1.66, 5.81, 2.9], [0.4, 8.01, 2.87], [2.92, 8.0, 2.85], [4.18, 5.8, 2.86], [2.91, 5.04, 4.93], [1.66, 7.26, 4.92], [4.17, 7.24, 4.89], [5.44, 5.07, 4.95], [4.19, 4.31, 7.0], [2.9, 6.45, 6.96], [5.41, 6.51, 7.0], [6.7, 4.36, 7.04], [2.89, 7.87, 8.89], [4.19, 5.75, 9.1], [1.62, 5.76, 9.18], [0.38, 8.0, 9.05], [4.14, 7.39, 10.98], [5.46, 4.99, 11.22], [2.99, 5.05, 11.22], [1.66, 7.29, 11.24], [2.79, 0.62, 10.52]]}, "run_times": ["search for forms and paths on the learned potential PET-MAD, 17 runs (107 to 147 atoms): 3 to 2,527 s each on 8 vCPUs (AMD EPYC, Intel Xeon).", "search for forms and paths on the learned potential PET-MAD, 2 runs (146 to 148 atoms): 1,477 to 3,255 s each on 16 vCPUs (AMD EPYC, Intel Xeon).", "force constants on the learned potential PET-MAD, from which DFT's optimiser starts, 7 runs (146 to 147 atoms): 41 to 248 s each on 8 vCPUs (AMD EPYC, Intel Xeon).", "r²SCAN relaxations of forms, paths and saddles in the DFT code, 11 runs (146 to 147 atoms): 20 to 292 s each on one H100.", "r²SCAN single point, with a search for lower electronic states, in the DFT code, 16 runs (107 to 147 atoms): 37 to 81 s each on one H100.", "PBEsol stresses of the perfect crystal, for its lattice, in the DFT code (1 atoms): 4 s on 16 vCPUs (AMD EPYC).", "PBEsol single point, with a search for lower electronic states, in the DFT code, 12 runs (107 to 147 atoms): 22 to 39 s each on one H100.", "RPBE stresses of the perfect crystal, for its lattice, in the DFT code (1 atoms): 5 s on 16 vCPUs (AMD EPYC).", "RPBE single point, with a search for lower electronic states, in the DFT code, 12 runs (107 to 147 atoms): 24 to 36 s each on one H100.", "r²SCAN single point, with a search for lower electronic states, in the DFT code (147 atoms): 881 s on 16 vCPUs (AMD EPYC).", "PBEsol single point, with a search for lower electronic states, in the DFT code (147 atoms): 477 s on 16 vCPUs (AMD EPYC).", "RPBE single point, with a search for lower electronic states, in the DFT code (147 atoms): 590 s on 16 vCPUs (AMD EPYC).", "r²SCAN relaxations of forms, paths and saddles in the DFT code, 8 runs (107 to 109 atoms): 103 to 1,361 s each on 8 vCPUs (AMD EPYC, AMD EPYC 9755, Intel Xeon 6975P-C)."]}